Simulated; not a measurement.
{"material": "F-43m AlAs(110) on Fd-3m Mg₂GeO₄(110)", "family": "junctions of semiconductors and insulators", "design": {"substrate": "Mg2GeO4", "film": "AlAs", "fit": 1}, "method": "One abrupt interface between two stoichiometric slabs in vacuum, at 0 K, with the film strained to the substrate. Indices are on the axes of each space group's standard setting. Each crystal was relaxed beforehand in r²SCAN+rVV10 in VASP. The learned potential PET-MAD ranked its faces and endings, and with D3 chose the arrangement, and but for magnetic metals and some other magnets set the film's thinning and inner displacements and each slab's far face, which DFT holds as they are. r²SCAN+rVV10 in our DFT code (PAW, 480 eV, dipole correction) relaxed up to 6 Å on each side of the interface, and the same atoms of each slab alone, for up to three pairs of endings. The values are those of the pair with the highest work of separation less the cost of its two cuts, which is the potential's less what the bare slabs gain in DFT. Band edges are those of the unstrained bulk crystals in HSE06, plus any spin–orbit shift from r²SCAN in VASP, lined up by the atoms' potentials in each slab's middle, and followed to the interface along any field there.", "check_against_measurements": {"summary": "The valence offsets were compared with published measurements on 103 pairs, whatever face was measured, and the conduction offsets on 40, many of them derived from measured gaps. They were 0.91 and 0.93 eV off (root mean square). Half of the valence offsets were within 0.38 eV, but 19 missed by over 1 eV, and the worst by 3.9 eV. Sorted afterwards, those with a face that is said to be made neutral by a partly filled plane, or with a warning of a field, did no better than predicting no change, and those with a gap of over 6 eV were about 1.2 eV off. The work and the dipole are unchecked. About a fifth of the library was added after this comparison: most of its magnets, ordered alloys and semimetals, every crystal of over 24 atoms, and those with Pr, Nd or a noble gas.", "properties": {"valence offset": {"bar": "missed, with a mean error in a change of 0.92 eV, against a bar of 0.35 and 1.76 for predicting no change", "least_change_taken_as_resolved": "0.95 eV"}, "conduction offset": {"bar": "missed, with a mean error in a change of 0.70 eV, against a bar of 0.35 and 1.42 for predicting no change", "least_change_taken_as_resolved": "0.95 eV"}}}, "known_limit": "Our DFT code often warns that a k-mesh, which is shifted off Γ, lacks the crystal's symmetry. For 107 bulk crystals with that warning, the HSE06 gaps were within 0.1 eV of VASP's. Its effect on the slabs is untested.", "warnings": ["Nothing tests how far the two crystals would react in time, or whether this interface could be grown. Other faces, endings or oxygen contents can give very different values."], "caution": "Some of these results are doubtful; see the notes after them.", "substrate": {"formula": "Mg2GeO4", "space_group": "Fd-3m", "lattice_lengths_A": [8.221, 8.221, 8.221], "face": "(110)", "cells_in_the_ending": 1, "outer_planes_before_relaxing": "MgO₂, Mg₂Ge₂O₄ at 1.5 Å, Mg₂O₄ at 2.9 Å (the cut goes through a plane of Mg₂O₄, and leaves it partly filled, with MgO₂)", "on_the_relaxed_bare_face": "each element's outermost atom lies at a depth of 0.0 Å for Mg, 0.0 Å for O and 1.4 Å for Ge", "hse06_gap_eV": 5.25, "r2scan_rvv10_gap_without_spin_orbit_coupling_eV": 4.12, "spin_orbit_coupling_included": true, "bare_ionisation_energy_eV": 8.78, "bare_electron_affinity_eV": 3.53}, "film": {"formula": "AlAs", "space_group": "F-43m", "lattice_lengths_A": [5.667, 5.667, 5.667], "face": "(110)", "cells_in_the_ending": 1, "outer_planes_before_relaxing": "AlAs, AlAs at 2.0 Å", "on_the_relaxed_bare_face": "each element's outermost atom lies at a depth of 0.0 Å for As and 0.7 Å for Al", "note": "The lattice lengths are the unstrained crystal's, and the bare levels the strained film's.", "hse06_gap_eV": 1.98, "r2scan_rvv10_gap_without_spin_orbit_coupling_eV": 1.76, "spin_orbit_coupling_included": true, "bare_ionisation_energy_eV": 5.86, "bare_electron_affinity_eV": 3.88}, "fit": "2 cells of AlAs(110) on 1 of Mg₂GeO₄(110), with [001] along [1-10], in 47.8 Å² and 134 atoms; the film is strained by +2.6% and +2.6% in the plane and −1.3% along its normal", "values": {"valence_offset_eV": 2.63, "conduction_offset_eV": -0.64, "work_of_separation_J_per_m2": 2.25, "shortest_distance_across_A": 1.74, "interface_dipole_eV": -0.29, "alignment": "straddling (type I), with the lower conduction edge in AlAs and the higher valence edge in AlAs"}, "standard_errors": {}, "definitions": {"valence_offset_eV": "The film's valence edge less the substrate's.", "conduction_offset_eV": "The film's conduction edge less the substrate's.", "work_of_separation_J_per_m2": "The energy to part the interface into two relaxed slabs, with the film still strained.", "shortest_distance_across_A": "The shortest distance between an atom of the substrate and one of the film.", "interface_dipole_eV": "How far joining raises the film's levels against the substrate's, from where a common vacuum level puts them."}, "search": ["the learned potential PET-MAD, with D3's dispersion, relaxed 32 placings of 2 pairs of endings, and has a work of separation of 2.19 J/m² for this one", "Mg₂GeO₄ ends, before relaxing and in one cell of its face, in MgO₂, Mg₂Ge₂O₄ at 1.5 Å, Mg₂O₄ at 2.9 Å (the cut goes through a plane of Mg₂O₄, and leaves it partly filled, with MgO₂)", "AlAs ends, before relaxing and in one cell of its face, in AlAs, AlAs at 2.0 Å"], "other_endings": ["in the same DFT with Mg₂GeO₄ ending in another arrangement of the same planes, which ranks 0.86 J/m² behind: valence offset +3.91 eV, conduction offset +0.64 eV, dipole +1.86 eV and work of separation 1.36 J/m², with a bare ionisation energy of 7.90 eV for Mg₂GeO₄ and Al–O nearest across (its joined cell's furthest atom, of Mg, moved 1.48 Å; less sure, for a rearranged joined cell and a rearranged bare slab)"], "bonding": "shortest distance across 1.74 Å (Al–O, the film's atom first); contacts within 1.17 times their covalent radii and 0.7 Å of both atoms' shortest: Al–O 4.2 per nm² at 1.74–1.81 Å, As–Ge 2.1 per nm² at 2.57 Å, As–Mg 2.1 per nm² at 2.94 Å", "structure": {"cell_A": [[5.813, 0.0, 0.0], [0.0, 8.221, 0.0], [0.0, 0.0, 51.2]], "symbols": "O Mg O Mg Mg Ge Ge O O O O O O Mg Mg O O Mg Mg Ge Ge O O O O O O Mg Mg O O Mg Mg Ge Ge O O O O O O Mg Mg O O Mg Mg Ge Ge O O O O O O Mg Mg O O Mg Mg Ge Ge O O O O O O Mg Mg O O Mg Mg Ge Ge O O O O O O Mg Mg O O Mg Mg Ge Ge O O O O O Mg O Al As Al As Al As Al As Al As Al As Al As Al As Al As Al As Al As Al As Al As Al As Al As Al As Al As Al As", "substrate_atoms": 98, "positions_from_the_learned_potential_A": [[2.91, 1.04, 6.85], [2.9, 7.4, 6.87], [2.9, 5.51, 6.93], [1.59, 5.01, 8.25], [4.22, 5.01, 8.25], [0.0, 8.01, 8.72], [2.9, 2.06, 8.23], [4.33, 3.07, 8.33], [4.4, 7.19, 8.25], [1.48, 3.07, 8.33], [1.41, 7.19, 8.25], [2.91, 5.16, 9.81], [5.81, 5.19, 9.65], [5.81, 3.1, 9.63], [2.91, 7.17, 9.76], [2.91, 0.98, 9.76], [5.81, 1.07, 9.84], [4.32, 1.07, 11.23], [1.49, 1.07, 11.23], [2.91, 4.1, 11.21], [5.81, 6.11, 11.2], [1.42, 7.19, 11.17], [1.44, 3.1, 11.22], [4.39, 7.2, 11.17], [4.37, 3.1, 11.22], [0.0, 1.03, 12.66], [2.91, 1.03, 12.66], [2.91, 7.19, 12.67], [5.81, 3.08, 12.67], [5.81, 5.14, 12.67], [2.91, 5.14, 12.67], [1.45, 5.14, 14.12], [4.36, 5.14, 14.12], [0.0, 0.0, 14.12], [2.91, 2.06, 14.12], [4.36, 3.08, 14.12], [4.36, 7.19, 14.12], [1.45, 3.08, 14.12], [1.46, 7.19, 14.12], [2.91, 5.14, 15.57], [5.81, 5.14, 15.57], [5.81, 3.08, 15.57], [2.91, 7.19, 15.57], [2.91, 1.03, 15.58], [5.81, 1.03, 15.58], [4.36, 1.03, 17.03], [1.45, 1.03, 17.03], [2.91, 4.11, 17.03], [0.0, 6.17, 17.03], [1.46, 7.2, 17.03], [1.45, 3.08, 17.03], [4.36, 7.2, 17.03], [4.36, 3.08, 17.03], [5.81, 1.03, 18.48], [2.91, 1.03, 18.48], [2.91, 7.19, 18.48], [0.0, 3.08, 18.48], [0.0, 5.14, 18.48], [2.91, 5.14, 18.48], [1.45, 5.14, 19.93], [4.36, 5.14, 19.93], [0.0, 0.0, 19.93], [2.91, 2.06, 19.93], [4.36, 3.08, 19.93], [4.36, 7.19, 19.93], [1.45, 3.08, 19.93], [1.46, 7.19, 19.93], [2.91, 5.14, 21.38], [0.0, 5.14, 21.38], [0.0, 3.08, 21.39], [2.91, 7.19, 21.39], [2.91, 1.03, 21.39], [0.0, 1.03, 21.39], [4.37, 1.03, 22.84], [1.44, 1.02, 22.85], [2.91, 4.1, 22.82], [5.81, 6.15, 22.85], [1.44, 7.19, 22.82], [1.45, 3.08, 22.84], [4.37, 7.2, 22.82], [4.37, 3.08, 22.84], [5.8, 1.02, 24.39], [2.91, 1.0, 24.26], [2.93, 7.16, 24.23], [5.79, 3.08, 24.38], [5.78, 5.17, 24.34], [2.93, 5.15, 24.25], [1.49, 5.14, 25.66], [4.28, 5.09, 25.83], [5.81, 8.18, 25.83], [2.9, 2.19, 25.57], [4.32, 3.13, 25.69], [4.34, 7.18, 25.74], [1.48, 3.17, 25.66], [1.46, 7.19, 25.64], [2.8, 5.55, 27.18], [2.88, 7.56, 27.02], [2.75, 1.3, 27.12], [1.32, 6.09, 43.7], [0.17, 8.14, 44.35], [4.66, 8.14, 42.29], [3.23, 6.09, 42.2], [1.73, 6.09, 40.22], [0.29, 8.15, 40.25], [4.65, 8.14, 38.26], [3.22, 6.09, 38.26], [1.74, 6.09, 36.28], [0.31, 8.14, 36.28], [4.65, 8.14, 34.3], [3.22, 6.09, 34.3], [1.72, 6.09, 32.36], [0.3, 8.15, 32.27], [4.59, 0.0, 30.31], [3.29, 6.09, 30.48], [1.86, 5.5, 28.65], [0.34, 8.09, 28.36], [1.32, 1.98, 43.7], [0.17, 4.03, 44.35], [4.66, 4.03, 42.29], [3.23, 1.98, 42.2], [1.73, 1.98, 40.22], [0.29, 4.04, 40.25], [4.65, 4.03, 38.26], [3.22, 1.98, 38.26], [1.74, 1.98, 36.28], [0.31, 4.03, 36.28], [4.65, 4.03, 34.3], [3.22, 1.98, 34.3], [1.74, 1.98, 32.34], [0.33, 4.02, 32.35], [4.7, 4.02, 30.37], [3.18, 2.04, 30.35], [1.64, 1.97, 28.39], [0.13, 3.96, 28.28]], "relaxed_positions_A": [[2.91, 1.04, 6.85], [2.9, 7.4, 6.87], [2.9, 5.51, 6.93], [1.59, 5.01, 8.25], [4.22, 5.01, 8.25], [0.0, 8.01, 8.72], [2.9, 2.06, 8.23], [4.33, 3.07, 8.33], [4.4, 7.19, 8.25], [1.48, 3.07, 8.33], [1.41, 7.19, 8.25], [2.91, 5.16, 9.81], [5.81, 5.19, 9.65], [5.81, 3.1, 9.63], [2.91, 7.17, 9.76], [2.91, 0.98, 9.76], [5.81, 1.07, 9.84], [4.32, 1.07, 11.23], [1.49, 1.07, 11.23], [2.91, 4.1, 11.21], [5.81, 6.11, 11.2], [1.42, 7.19, 11.17], [1.44, 3.1, 11.22], [4.39, 7.2, 11.17], [4.37, 3.1, 11.22], [0.0, 1.03, 12.66], [2.91, 1.03, 12.66], [2.91, 7.19, 12.67], [5.81, 3.08, 12.67], [5.81, 5.14, 12.67], [2.91, 5.14, 12.67], [1.45, 5.14, 14.12], [4.36, 5.14, 14.12], [0.0, 0.0, 14.12], [2.91, 2.06, 14.12], [4.36, 3.08, 14.12], [4.36, 7.19, 14.12], [1.45, 3.08, 14.12], [1.46, 7.19, 14.12], [2.91, 5.14, 15.57], [5.81, 5.14, 15.57], [5.81, 3.08, 15.57], [2.91, 7.19, 15.57], [2.91, 1.03, 15.58], [5.81, 1.03, 15.58], [4.36, 1.03, 17.03], [1.45, 1.03, 17.03], [2.91, 4.11, 17.03], [0.0, 6.17, 17.03], [1.46, 7.2, 17.03], [1.45, 3.08, 17.03], [4.36, 7.2, 17.03], [4.36, 3.08, 17.03], [5.81, 1.03, 18.48], [2.91, 1.03, 18.48], [2.91, 7.19, 18.48], [0.0, 3.08, 18.48], [0.0, 5.14, 18.48], [2.91, 5.14, 18.48], [1.45, 5.14, 19.93], [4.36, 5.14, 19.93], [0.0, 0.0, 19.93], [2.91, 2.06, 19.93], [4.36, 3.08, 19.93], [4.36, 7.19, 19.93], [1.45, 3.08, 19.93], [1.46, 7.19, 19.93], [2.91, 5.14, 21.38], [0.0, 5.14, 21.38], [0.0, 3.08, 21.39], [2.91, 7.19, 21.39], [2.91, 1.03, 21.39], [0.0, 1.03, 21.39], [4.37, 1.03, 22.84], [1.44, 1.02, 22.85], [2.91, 4.1, 22.82], [5.81, 6.16, 22.85], [1.45, 7.19, 22.82], [1.45, 3.08, 22.85], [4.37, 7.2, 22.82], [4.37, 3.08, 22.84], [5.81, 1.02, 24.39], [2.92, 1.0, 24.26], [2.93, 7.16, 24.23], [5.8, 3.09, 24.38], [5.78, 5.17, 24.34], [2.93, 5.14, 24.25], [1.5, 5.13, 25.65], [4.28, 5.09, 25.84], [5.82, 8.17, 25.82], [2.91, 2.19, 25.58], [4.33, 3.14, 25.7], [4.35, 7.17, 25.74], [1.48, 3.16, 25.68], [1.47, 7.19, 25.65], [2.79, 5.56, 27.2], [2.9, 7.56, 27.02], [2.77, 1.3, 27.14], [1.3, 6.09, 43.72], [0.16, 8.14, 44.38], [4.64, 8.14, 42.31], [3.22, 6.09, 42.23], [1.71, 6.09, 40.24], [0.28, 8.15, 40.27], [4.63, 8.14, 38.28], [3.21, 6.09, 38.28], [1.72, 6.09, 36.31], [0.3, 8.14, 36.31], [4.63, 8.14, 34.33], [3.21, 6.09, 34.33], [1.7, 6.09, 32.38], [0.28, 8.15, 32.3], [4.57, -0.01, 30.33], [3.26, 6.09, 30.48], [1.8, 5.55, 28.63], [0.34, 8.08, 28.37], [1.3, 1.98, 43.72], [0.16, 4.03, 44.38], [4.64, 4.03, 42.31], [3.22, 1.98, 42.23], [1.71, 1.98, 40.24], [0.28, 4.04, 40.27], [4.63, 4.03, 38.28], [3.21, 1.98, 38.28], [1.72, 1.98, 36.31], [0.3, 4.03, 36.31], [4.63, 4.03, 34.33], [3.21, 1.98, 34.33], [1.73, 1.98, 32.35], [0.31, 4.02, 32.37], [4.68, 4.02, 30.37], [3.17, 2.03, 30.36], [1.65, 1.97, 28.39], [0.11, 3.94, 28.28]], "largest_force_eV_per_A": 0.042}, "notes_on_the_results": {"warnings": ["Mg₂GeO₄'s bare levels, and so the dipole, are those of its partly filled plane, and may be far from a real surface's. So may the line-up, where the crystals hardly bond."]}, "run_times": ["structure search with the learned potential PET-MAD and D3 (134 atoms): 402 s on 16 vCPUs (AMD EPYC).", "r²SCAN+rVV10 potentials and edges of a bulk crystal in our DFT code, 2 runs (2 to 14 atoms): 4 s each on 16 vCPUs (AMD EPYC).", "HSE06 band edges of a bulk crystal in our DFT code, 2 runs (2 to 14 atoms): 6 to 12 s each on 16 vCPUs (AMD EPYC).", "r²SCAN+rVV10 relaxation of a slab in our DFT code, 5 runs (36 to 134 atoms): 37 to 444 s each on 16 vCPUs (Intel Xeon).", "r²SCAN+rVV10 single point of a slab in our DFT code, 5 runs (36 to 134 atoms): 38 to 200 s each on 16 vCPUs (Intel Xeon)."]}